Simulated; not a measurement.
{"material": "F-43m InAs(110) on Pn-3m Cu₂O(110)", "family": "junctions of semiconductors and insulators", "design": {"substrate": "Cu2O", "film": "InAs", "fit": 1}, "method": "One abrupt interface between two stoichiometric slabs in vacuum, at 0 K, with the film strained to the substrate. Indices are on the axes of each space group's standard setting. Each crystal was relaxed beforehand in r²SCAN+rVV10 in VASP. The learned potential PET-MAD ranked its faces and endings, and with D3 chose the arrangement, and but for magnetic metals and some other magnets set the film's thinning and inner displacements and each slab's far face, which DFT holds as they are. r²SCAN+rVV10 in our DFT code (PAW, 480 eV, dipole correction) relaxed up to 6 Å on each side of the interface, and the same atoms of each slab alone, for up to three pairs of endings. The values are those of the pair with the highest work of separation less the cost of its two cuts, which is the potential's less what the bare slabs gain in DFT. That pair's bare substrate is then looked up in a table, made once beforehand, of the slabs that this library's calculations relaxed for the same cut of that face. The lowest in the same cell and on the same k-mesh is taken, unless one on another mesh, or in a smaller cell that tiles this one, is clearly lower. Any with more paired anions is passed over. The table's slab is run as it stands, in this cell and on this k-mesh, and here it's 0.18 J/m² lower than the search's own. So the work of separation, the substrate's bare levels and the dipole are that slab's. The bare film is the search's own, and may not be its lowest. The field that carries the joined cell's band edges to the interface is still fitted with the search's own slab. Band edges are those of the unstrained bulk crystals in HSE06, plus any spin–orbit shift, lined up by the atoms' potentials in each slab's middle, and followed to the interface along any field there. The spin–orbit shifts of InAs are HSE06's own, on that build. They're how far the whole zone's edges move, against the mean potential, when the coupling is turned on. The spin–orbit shifts of Cu₂O are from r²SCAN in VASP.", "check_against_measurements": {"summary": "The valence offsets were compared with published measurements on 103 pairs, whatever face was measured, and the conduction offsets on 40, many of them derived from measured gaps. They were 0.91 and 0.93 eV off (root mean square). Half of the valence offsets were within 0.38 eV, but 19 missed by over 1 eV, and the worst by 3.9 eV. Sorted afterwards, those with a face that is said to be made neutral by a partly filled plane, or with a warning of a field, did no better than predicting no change, and those with a gap of over 6 eV were about 1.2 eV off. The work and the dipole are unchecked. About a fifth of the library was added after this comparison: most of its magnets, ordered alloys and semimetals, every crystal of over 24 atoms, and those with Pr, Nd or a noble gas.", "properties": {"valence offset": {"bar": "missed, with a mean error in a change of 0.92 eV, against a bar of 0.35 and 1.76 for predicting no change", "least_change_taken_as_resolved": "0.95 eV"}, "conduction offset": {"bar": "missed, with a mean error in a change of 0.70 eV, against a bar of 0.35 and 1.42 for predicting no change", "least_change_taken_as_resolved": "0.95 eV"}}}, "known_limit": "Our DFT code often warns that a k-mesh, which is shifted off Γ, lacks the crystal's symmetry. For 107 bulk crystals with that warning, the HSE06 gaps were within 0.1 eV of VASP's. Its effect on the slabs is untested.", "warnings": ["Nothing tests how far the two crystals would react in time, or whether this interface could be grown. Other faces, endings or oxygen contents can give very different values."], "caution": "Some of these results are doubtful; see the notes after them.", "substrate": {"formula": "Cu2O", "space_group": "Pn-3m", "lattice_lengths_A": [4.24, 4.24, 4.24], "face": "(110)", "cells_in_the_ending": 1, "outer_planes_before_relaxing": "Cu, Cu₂O₂ at 1.5 Å, Cu₂ at 3.0 Å (the cut goes through a plane of Cu₂, and leaves it partly filled, with Cu)", "on_the_relaxed_bare_face": "each element's outermost atom lies at a depth of 0.0 Å for Cu and 0.4 Å for O", "hse06_gap_eV": 1.95, "r2scan_rvv10_gap_without_spin_orbit_coupling_eV": 0.79, "spin_orbit_coupling_included": true, "bare_ionisation_energy_eV": 5.28, "bare_electron_affinity_eV": 3.33}, "film": {"formula": "InAs", "space_group": "F-43m", "lattice_lengths_A": [6.088, 6.088, 6.088], "face": "(110)", "cells_in_the_ending": 1, "outer_planes_before_relaxing": "InAs, InAs at 2.2 Å", "on_the_relaxed_bare_face": "each element's outermost atom lies at a depth of 0.0 Å for As and 0.7 Å for In", "note": "The lattice lengths are the unstrained crystal's, and the bare levels the strained film's.", "hse06_gap_eV": 0.27, "r2scan_rvv10_gap_without_spin_orbit_coupling_eV": 0.12, "spin_orbit_coupling_included": true, "bare_ionisation_energy_eV": 5.08, "bare_electron_affinity_eV": 4.81}, "fit": "1 cell of InAs(110) on 1 of Cu₂O(110), with [1-10] along [001], in 25.4 Å² and 70 atoms; the film is strained by −1.5% and −1.5% in the plane and +1.3% along its normal", "values": {"valence_offset_eV": 0.38, "conduction_offset_eV": -1.3, "work_of_separation_J_per_m2": null, "shortest_distance_across_A": 2.28, "interface_dipole_eV": 0.18, "alignment": "straddling (type I), with the lower conduction edge in InAs and the higher valence edge in InAs"}, "standard_errors": {"valence_offset_eV": 0.2, "conduction_offset_eV": 0.2, "interface_dipole_eV": 0.2}, "definitions": {"valence_offset_eV": "The film's valence edge less the substrate's.", "conduction_offset_eV": "The film's conduction edge less the substrate's.", "work_of_separation_J_per_m2": "The energy to part the interface into two relaxed slabs, with the film still strained.", "shortest_distance_across_A": "The shortest distance between an atom of the substrate and one of the film.", "interface_dipole_eV": "How far joining raises the film's levels against the substrate's, from where a common vacuum level puts them.", "standard_errors": "Rough allowances for tied endings, a field in a slab, charge in r²SCAN's bands or a semimetal's gap on the k-mesh. They aren't statistical, and leave out the method's own error."}, "search": ["Cu₂O ends, before relaxing and in one cell of its face, in Cu, Cu₂O₂ at 1.5 Å, Cu₂ at 3.0 Å (the cut goes through a plane of Cu₂, and leaves it partly filled, with Cu)", "InAs ends, before relaxing and in one cell of its face, in InAs, InAs at 2.2 Å"], "other_endings": [], "bonding": "shortest distance across 2.28 Å (In–O, the film's atom first); contacts within 1.17 times their covalent radii and 0.7 Å of both atoms' shortest: In–O 3.9 per nm² at 2.28 Å, As–Cu 7.9 per nm² at 2.34–2.73 Å, In–Cu 3.9 per nm² at 2.80 Å", "structure": {"cell_A": [[4.24, 0.0, 0.0], [0.0, 5.996, 0.0], [0.0, 0.0, 60.48]], "symbols": "Cu Cu Cu O O Cu Cu Cu Cu O O Cu Cu Cu Cu O O Cu Cu Cu Cu O O Cu Cu Cu Cu O O Cu Cu Cu Cu O O Cu Cu Cu Cu O O Cu Cu Cu Cu O O Cu In As In As In As In As In As In As In As In As In As In As In As", "substrate_atoms": 48, "positions_from_the_learned_potential_A": [[1.82, 3.0, 7.23], [3.36, 4.6, 8.04], [3.36, 1.41, 8.04], [0.05, 3.0, 7.88], [2.24, 0.0, 7.91], [1.14, 0.0, 9.36], [0.92, 3.0, 9.54], [3.24, 1.52, 10.9], [3.24, 4.49, 10.9], [0.05, 0.01, 10.86], [2.15, 3.0, 10.92], [1.06, 3.0, 12.38], [1.06, 0.0, 12.38], [3.18, 4.5, 13.88], [3.18, 1.5, 13.88], [0.0, 3.0, 13.88], [2.12, 0.0, 13.88], [1.06, 0.0, 15.38], [1.06, 3.0, 15.38], [3.18, 1.5, 16.88], [3.18, 4.5, 16.88], [0.0, 0.0, 16.88], [2.12, 3.0, 16.88], [1.06, 3.0, 18.38], [1.06, 0.0, 18.38], [3.18, 4.5, 19.87], [3.18, 1.5, 19.87], [0.0, 3.0, 19.87], [2.12, 0.0, 19.87], [1.06, 0.0, 21.37], [1.06, 3.0, 21.37], [3.18, 1.5, 22.87], [3.18, 4.5, 22.87], [0.0, 0.0, 22.87], [2.12, 3.0, 22.87], [1.06, 3.0, 24.37], [1.06, 0.0, 24.37], [3.22, 4.51, 25.8], [3.22, 1.52, 25.83], [0.03, 3.01, 25.89], [2.17, 0.01, 25.81], [0.92, 5.96, 27.15], [0.8, 3.03, 27.57], [2.85, 1.56, 28.62], [2.8, 4.5, 28.75], [3.93, 5.97, 28.49], [1.71, 3.04, 29.17], [1.07, 0.08, 29.82], [0.57, 1.93, 52.51], [2.69, 0.63, 53.25], [2.69, 5.39, 50.9], [0.57, 3.85, 50.77], [0.57, 2.35, 48.59], [2.69, 0.82, 48.66], [2.69, 5.38, 46.45], [0.57, 3.85, 46.45], [0.57, 2.38, 44.27], [2.69, 0.85, 44.27], [2.69, 5.38, 42.09], [0.57, 3.85, 42.09], [0.57, 2.38, 39.91], [2.69, 0.85, 39.91], [2.69, 5.38, 37.73], [0.57, 3.85, 37.73], [0.58, 2.4, 35.54], [2.7, 0.88, 35.59], [2.66, 5.41, 33.46], [0.54, 3.89, 33.34], [0.82, 2.45, 31.17], [2.83, 0.74, 31.22]], "relaxed_positions_A": [[1.82, 3.0, 7.23], [3.36, 4.6, 8.04], [3.36, 1.41, 8.04], [0.05, 3.0, 7.88], [2.24, 0.0, 7.91], [1.14, 0.0, 9.36], [0.92, 3.0, 9.54], [3.24, 1.52, 10.9], [3.24, 4.49, 10.9], [0.05, 0.01, 10.86], [2.15, 3.0, 10.92], [1.06, 3.0, 12.38], [1.06, 0.0, 12.38], [3.18, 4.5, 13.88], [3.18, 1.5, 13.88], [0.0, 3.0, 13.88], [2.12, 0.0, 13.88], [1.06, 0.0, 15.38], [1.06, 3.0, 15.38], [3.18, 1.5, 16.88], [3.18, 4.5, 16.88], [0.0, 0.0, 16.88], [2.12, 3.0, 16.88], [1.06, 3.0, 18.38], [1.06, 0.0, 18.38], [3.18, 4.5, 19.87], [3.18, 1.5, 19.87], [0.0, 3.0, 19.87], [2.12, 0.0, 19.87], [1.06, 0.0, 21.37], [1.06, 3.0, 21.37], [3.18, 1.5, 22.87], [3.18, 4.5, 22.87], [0.0, 0.0, 22.87], [2.12, 3.0, 22.87], [1.06, 3.0, 24.37], [1.06, 0.0, 24.37], [3.23, 4.49, 25.81], [3.21, 1.52, 25.86], [0.05, 3.0, 25.9], [2.18, 0.0, 25.81], [0.95, 5.95, 27.17], [0.82, 3.0, 27.58], [2.86, 1.53, 28.62], [2.84, 4.44, 28.75], [3.95, 5.92, 28.5], [1.72, 3.01, 29.18], [1.12, 0.03, 29.81], [0.58, 1.97, 52.55], [2.7, 0.67, 53.29], [2.7, 5.43, 50.94], [0.58, 3.9, 50.81], [0.58, 2.4, 48.63], [2.7, 0.86, 48.7], [2.7, 5.42, 46.49], [0.58, 3.89, 46.49], [0.58, 2.42, 44.31], [2.7, 0.89, 44.31], [2.7, 5.42, 42.13], [0.58, 3.89, 42.13], [0.58, 2.42, 39.95], [2.7, 0.89, 39.95], [2.7, 5.42, 37.77], [0.58, 3.89, 37.77], [0.59, 2.44, 35.56], [2.71, 0.92, 35.63], [2.67, 5.46, 33.48], [0.55, 3.92, 33.36], [0.77, 2.45, 31.17], [2.8, 0.79, 31.25]], "largest_force_eV_per_A": 0.023}, "notes_on_the_results": {"warnings": ["Cu₂O's bare levels, and so the dipole, are those of its partly filled plane, and may be far from a real surface's. So may the line-up, where the crystals hardly bond.", "In r²SCAN's narrower gaps the two crystals' bands overlap, so charge that passes between them may make the offsets too small.", "Alone, the slab of Cu₂O has rearranged, moving an atom of Cu by 1.8 Å. Its bare levels are that slab's, and the work is measured against it.", "The method joins the film to the table's slab again only where under 0.5 J/m² of work is left, so this joined cell is the search's own, and may not be the lowest. A lower one would have a higher work, and could have another line-up and dipole.", "The comparison with measurements had each search's own bare slabs and joined cell, so it doesn't test a work that is found this way.", "The comparison with measurements had no search of the whole zone, and took every spin–orbit shift from r²SCAN, so it doesn't test how the edges of InAs are found here."], "why_null": "Values of work_of_separation_J_per_m2 that aren't known to be sound are left out."}, "run_times": ["structure search with the learned potential PET-MAD and D3 (70 atoms): 234 s on 16 vCPUs (Intel Xeon).", "r²SCAN+rVV10 potentials and edges of a bulk crystal in our DFT code, 2 runs (2 to 6 atoms): 4 to 6 s each on 16 vCPUs (AMD EPYC).", "HSE06 band edges of a bulk crystal in our DFT code, 2 runs (2 to 6 atoms): 6 to 9 s each on 16 vCPUs (AMD EPYC).", "r²SCAN+rVV10 relaxation of a slab in our DFT code, 3 runs (22 to 70 atoms): 19 to 203 s each on 16 vCPUs (AMD EPYC).", "r²SCAN+rVV10 single point of a slab in our DFT code, 3 runs (22 to 70 atoms): 34 to 90 s each on 16 vCPUs (AMD EPYC).", "r²SCAN+rVV10 single point of the table's slab in our DFT code (48 atoms): 32 s on 16 vCPUs (AMD EPYC).", "HSE06 band edges of Cu₂O, at listed points and over the zone, in our DFT code (6 atoms): 9 s on 16 vCPUs (AMD EPYC).", "HSE06 band edges of InAs, at listed points and over the zone, in our DFT code (2 atoms): 9 s on 16 vCPUs (AMD EPYC).", "HSE06 band edges of InAs over the zone, without and with spin–orbit coupling, each started from r²SCAN, in our DFT code (2 atoms): 99 s on 16 vCPUs (Intel Xeon)."]}